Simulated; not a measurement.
{"step": "CHCHCHCCHO* + O* → CCHCHCCHO* + OH*", "face": "Ir(111)", "method": "r²SCAN+rVV10 single points in two plane-wave PAW programs, our DFT code and VASP 6.6.1 (at 600 eV, mostly on its GW or hard potentials, with real-space projectors and from a rough start in RPBE), on a saddle and the minima on its two sides, as rev-vdW-DF2 made them from a learned potential's path. They share the slab of 96 atoms, the k-mesh and the smearing. Both values are without spin, so that they can be compared. rev-vdW-DF2 found no moment at the saddle, though r²SCAN may have a lower, magnetic state. The minima needn't be the lowest states of the reactants and products, and a star marks what is adsorbed. This tests the programs, and says nothing of the functional's own error.", "bonded": {"before": "C to 2 Ir (×2); C to 1 Ir (×2); O to 1 Ir; O to 3 Ir", "top": "C to 2 Ir (×2); C to 1 Ir (×2); O to 1 Ir; O to 2 Ir", "after": "C to 3 Ir; C to 1 Ir (×2); C to 2 Ir; O to 1 Ir; O to 2 Ir"}, "top_above_the_minimum_before_it_eV": {"our DFT code": 1.272, "VASP": 1.264, "difference": "0.008 eV, 0.6% of their mean size"}, "top_above_the_minimum_after_it_eV": {"our DFT code": 1.033, "VASP": 1.026, "difference": "0.007 eV, 0.7% of their mean size"}, "run_times": ["r²SCAN+rVV10 single point on a slab in our DFT code, with a search for lower electronic states, 3 runs (107 atoms): 379 to 394 s each on 16 vCPUs (AMD EPYC)."]}